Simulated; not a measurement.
{"material": "P6₃/mmc BN(0001) on F-43m NbRuSb(110)", "family": "junctions of semiconductors and insulators", "design": {"substrate": "NbRuSb", "film": "BN", "fit": 1}, "method": "One abrupt interface between two stoichiometric slabs in vacuum, at 0 K, with the film strained to the substrate. Indices are on the axes of each space group's standard setting. Each crystal was relaxed beforehand in r²SCAN+rVV10 in VASP. The learned potential PET-MAD ranked its faces and endings, and with D3 chose the arrangement, and but for magnetic metals and some other magnets set the film's thinning and inner displacements and each slab's far face, which DFT holds as they are. r²SCAN+rVV10 in our DFT code (PAW, 480 eV, dipole correction) relaxed up to 6 Å on each side of the interface, and the same atoms of each slab alone, for up to three pairs of endings. The values are those of the pair with the highest work of separation less the cost of its two cuts, which is the potential's less what the bare slabs gain in DFT. Band edges are those of the unstrained bulk crystals in HSE06, plus any spin–orbit shift from r²SCAN in VASP, lined up by the atoms' potentials in each slab's middle, and followed to the interface along any field there.", "check_against_measurements": {"summary": "The valence offsets were compared with published measurements on 103 pairs, whatever face was measured, and the conduction offsets on 40, many of them derived from measured gaps. They were 0.91 and 0.93 eV off (root mean square). Half of the valence offsets were within 0.38 eV, but 19 missed by over 1 eV, and the worst by 3.9 eV. Sorted afterwards, those with a face that is said to be made neutral by a partly filled plane, or with a warning of a field, did no better than predicting no change, and those with a gap of over 6 eV were about 1.2 eV off. The work and the dipole are unchecked. About a fifth of the library was added after this comparison: most of its magnets, ordered alloys and semimetals, every crystal of over 24 atoms, and those with Pr, Nd or a noble gas.", "properties": {"valence offset": {"bar": "missed, with a mean error in a change of 0.92 eV, against a bar of 0.35 and 1.76 for predicting no change", "least_change_taken_as_resolved": "0.95 eV"}, "conduction offset": {"bar": "missed, with a mean error in a change of 0.70 eV, against a bar of 0.35 and 1.42 for predicting no change", "least_change_taken_as_resolved": "0.95 eV"}}}, "known_limit": "Our DFT code often warns that a k-mesh, which is shifted off Γ, lacks the crystal's symmetry. For 107 bulk crystals with that warning, the HSE06 gaps were within 0.1 eV of VASP's. Its effect on the slabs is untested.", "warnings": ["Nothing tests how far the two crystals would react in time, or whether this interface could be grown. Other faces, endings or oxygen contents can give very different values."], "caution": "Some of these results are doubtful; see the notes after them.", "substrate": {"formula": "NbRuSb", "space_group": "F-43m", "lattice_lengths_A": [6.15, 6.15, 6.15], "face": "(110)", "cells_in_the_ending": 1, "outer_planes_before_relaxing": "NbRuSb, NbRuSb at 2.2 Å", "on_the_relaxed_bare_face": "each element's outermost atom lies at a depth of 0.0 Å for Sb, 0.4 Å for Ru and 0.4 Å for Nb", "hse06_gap_eV": 0.99, "r2scan_rvv10_gap_without_spin_orbit_coupling_eV": 0.56, "spin_orbit_coupling_included": true, "bare_ionisation_energy_eV": 4.67, "bare_electron_affinity_eV": 3.67}, "film": {"formula": "BN", "space_group": "P6_3/mmc", "lattice_lengths_A": [2.502, 2.502, 6.471], "face": "(0001)", "cells_in_the_ending": 1, "outer_planes_before_relaxing": "BN, BN at 3.2 Å", "on_the_relaxed_bare_face": "each element's outermost atom lies at a depth of 0.0 Å for B and 0.0 Å for N", "note": "The lattice lengths are the unstrained crystal's, and the bare levels the strained film's.", "hse06_gap_eV": 5.52, "r2scan_rvv10_gap_without_spin_orbit_coupling_eV": 4.72, "spin_orbit_coupling_included": false, "bare_ionisation_energy_eV": 6.52, "bare_electron_affinity_eV": 1.0}, "fit": "10 cells of BN(0001) on 2 of NbRuSb(110), with [1-100] along [1-10], in 53.5 Å² and 186 atoms; the film is strained by +0.3% and −1.7% in the plane and +0.0% along its normal", "values": {"valence_offset_eV": -2.56, "conduction_offset_eV": 1.97, "work_of_separation_J_per_m2": 0.53, "shortest_distance_across_A": 2.39, "interface_dipole_eV": -0.71, "alignment": "straddling (type I), with the lower conduction edge in NbRuSb and the higher valence edge in NbRuSb"}, "standard_errors": {}, "definitions": {"valence_offset_eV": "The film's valence edge less the substrate's.", "conduction_offset_eV": "The film's conduction edge less the substrate's.", "work_of_separation_J_per_m2": "The energy to part the interface into two relaxed slabs, with the film still strained.", "shortest_distance_across_A": "The shortest distance between an atom of the substrate and one of the film.", "interface_dipole_eV": "How far joining raises the film's levels against the substrate's, from where a common vacuum level puts them."}, "search": ["the learned potential PET-MAD, with D3's dispersion, relaxed 32 placings, and has a work of separation of 0.43 J/m² for this one", "NbRuSb ends, before relaxing and in one cell of its face, in NbRuSb, NbRuSb at 2.2 Å", "BN ends, before relaxing and in one cell of its face, in BN, BN at 3.2 Å"], "other_endings": [], "bonding": "shortest distance across 2.39 Å (N–Ru, the film's atom first); contacts within 1.17 times their covalent radii and 0.7 Å of both atoms' shortest: N–Ru 1.9 per nm² at 2.39 Å, N–Nb 1.9 per nm² at 2.40 Å, B–Nb 1.9 per nm² at 2.86 Å", "structure": {"cell_A": [[4.349, 0.0, 0.0], [0.0, 12.3, 0.0], [0.0, 0.0, 56.0]], "symbols": "Nb Ru Sb Nb Ru Sb Nb Ru Sb Nb Ru Sb Nb Ru Sb Nb Ru Sb Nb Ru Sb Nb Ru Sb Nb Ru Sb Nb Ru Sb Nb Ru Sb Nb Ru Sb Nb Ru Sb Nb Ru Sb Nb Ru Sb Nb Ru Sb Nb Ru Sb Nb Ru Sb Nb Ru Sb Nb Ru Sb Nb Ru Sb Nb Ru Sb B N B N B N B N B N B N B N B N B N B N B N B N B N B N B N B N B N B N B N B N B N B N B N B N B N B N B N B N B N B N B N B N B N B N B N B N B N B N B N B N B N B N B N B N B N B N B N B N B N B N B N B N B N B N B N B N B N B N B N B N", "substrate_atoms": 66, "positions_from_the_learned_potential_A": [[4.35, 0.06, 7.44], [2.18, 1.54, 7.46], [4.35, 3.19, 7.16], [2.17, 3.06, 9.41], [0.0, 4.67, 9.47], [2.17, 12.29, 9.54], [0.0, 0.01, 11.67], [2.17, 1.54, 11.67], [4.35, 3.08, 11.63], [2.17, 3.07, 13.82], [0.0, 4.61, 13.82], [2.17, 0.0, 13.82], [0.0, 0.0, 15.99], [2.17, 1.54, 15.99], [0.0, 3.07, 15.99], [2.17, 3.07, 18.17], [0.0, 4.61, 18.17], [2.17, 0.0, 18.17], [0.0, 0.0, 20.34], [2.17, 1.54, 20.34], [0.0, 3.07, 20.34], [2.17, 3.07, 22.52], [0.0, 4.61, 22.52], [2.17, 0.0, 22.52], [4.35, 0.01, 24.64], [2.17, 1.55, 24.66], [4.35, 3.08, 24.7], [2.17, 3.07, 26.88], [4.35, 4.64, 26.86], [2.17, 12.25, 26.75], [4.34, 0.03, 28.83], [2.16, 1.45, 28.86], [4.34, 3.11, 29.08], [4.35, 6.2, 7.44], [2.18, 7.69, 7.46], [4.35, 9.34, 7.16], [2.17, 9.21, 9.41], [0.0, 10.82, 9.47], [2.17, 6.14, 9.54], [0.0, 6.16, 11.67], [2.17, 7.69, 11.67], [4.35, 9.23, 11.63], [2.17, 9.22, 13.82], [0.0, 10.76, 13.82], [2.17, 6.15, 13.82], [0.0, 6.15, 15.99], [2.17, 7.69, 15.99], [0.0, 9.22, 15.99], [2.17, 9.22, 18.17], [0.0, 10.76, 18.17], [2.17, 6.15, 18.17], [0.0, 6.15, 20.34], [2.17, 7.69, 20.34], [0.0, 9.22, 20.34], [2.17, 9.22, 22.52], [0.0, 10.76, 22.52], [2.17, 6.15, 22.52], [0.0, 6.15, 24.7], [2.17, 7.68, 24.72], [0.0, 9.2, 24.68], [2.18, 9.18, 26.89], [4.34, 10.77, 26.8], [2.17, 6.15, 26.9], [4.35, 6.18, 29.05], [2.19, 7.58, 29.12], [0.01, 9.36, 29.07], [4.3, 3.86, 48.84], [3.57, 5.09, 48.84], [3.58, 5.08, 45.51], [4.31, 3.85, 45.51], [4.3, 3.87, 42.17], [3.57, 5.1, 42.17], [3.58, 5.09, 38.94], [4.31, 3.86, 38.94], [4.32, 3.84, 35.58], [3.59, 5.07, 35.5], [3.63, 4.96, 31.8], [0.01, 3.79, 32.23], [4.3, 6.32, 48.84], [3.57, 7.55, 48.84], [3.58, 7.54, 45.51], [4.31, 6.31, 45.51], [4.3, 6.33, 42.17], [3.57, 7.56, 42.17], [3.58, 7.55, 38.94], [4.31, 6.32, 38.94], [4.32, 6.3, 35.47], [3.59, 7.54, 35.48], [3.64, 7.47, 31.66], [0.01, 6.19, 31.43], [2.13, 5.09, 48.84], [1.4, 6.32, 48.84], [1.41, 6.31, 45.51], [2.14, 5.08, 45.51], [2.13, 5.1, 42.17], [1.4, 6.33, 42.17], [1.4, 6.32, 38.94], [2.13, 5.09, 38.94], [2.14, 5.07, 35.5], [1.41, 6.3, 35.45], [1.48, 6.2, 31.45], [2.19, 4.97, 31.8], [4.3, 8.78, 48.84], [3.57, 10.01, 48.84], [3.58, 10.0, 45.51], [4.31, 8.77, 45.51], [4.3, 8.79, 42.17], [3.57, 10.02, 42.17], [3.58, 10.01, 38.94], [4.31, 8.78, 38.94], [4.32, 8.76, 35.57], [3.59, 9.99, 35.65], [3.63, 9.88, 32.31], [0.01, 8.64, 32.1], [2.13, 7.55, 48.84], [1.4, 8.78, 48.84], [1.41, 8.77, 45.51], [2.14, 7.54, 45.51], [2.13, 7.56, 42.17], [1.4, 8.79, 42.17], [1.4, 8.78, 38.94], [2.13, 7.55, 38.94], [2.14, 7.54, 35.49], [1.41, 8.76, 35.56], [1.45, 8.68, 32.0], [2.19, 7.49, 31.58], [4.3, 11.24, 48.84], [3.57, 0.17, 48.84], [3.58, 0.16, 45.51], [4.31, 11.23, 45.51], [4.3, 11.25, 42.17], [3.57, 0.18, 42.17], [3.58, 0.17, 38.94], [4.31, 11.24, 38.94], [4.32, 11.22, 35.71], [3.59, 0.15, 35.74], [3.63, 0.07, 32.53], [0.01, 11.11, 32.48], [2.13, 10.01, 48.84], [1.4, 11.24, 48.84], [1.41, 11.23, 45.51], [2.14, 10.0, 45.51], [2.13, 10.02, 42.17], [1.4, 11.25, 42.17], [1.4, 11.24, 38.94], [2.13, 10.01, 38.94], [2.14, 9.99, 35.65], [1.41, 11.22, 35.72], [1.46, 11.12, 32.46], [2.18, 9.88, 32.31], [4.3, 1.4, 48.84], [3.57, 2.63, 48.84], [3.58, 2.62, 45.51], [4.31, 1.39, 45.51], [4.3, 1.41, 42.17], [3.57, 2.64, 42.17], [3.58, 2.63, 38.94], [4.31, 1.4, 38.94], [4.32, 1.39, 35.71], [3.59, 2.62, 35.66], [3.63, 2.56, 32.41], [0.01, 1.31, 32.52], [2.13, 0.17, 48.84], [1.4, 1.4, 48.84], [1.41, 1.39, 45.51], [2.14, 0.16, 45.51], [2.13, 0.18, 42.17], [1.4, 1.41, 42.17], [1.4, 1.4, 38.94], [2.13, 0.17, 38.94], [2.14, 0.15, 35.73], [1.41, 1.39, 35.72], [1.46, 1.31, 32.5], [2.18, 0.06, 32.55], [2.13, 2.63, 48.84], [1.4, 3.86, 48.84], [1.41, 3.85, 45.51], [2.14, 2.62, 45.51], [2.13, 2.64, 42.17], [1.4, 3.87, 42.17], [1.4, 3.86, 38.94], [2.13, 2.63, 38.94], [2.14, 2.62, 35.66], [1.41, 3.84, 35.58], [1.46, 3.78, 32.16], [2.18, 2.56, 32.41]], "relaxed_positions_A": [[4.35, 0.06, 7.44], [2.18, 1.54, 7.46], [4.35, 3.19, 7.16], [2.17, 3.06, 9.41], [0.0, 4.67, 9.47], [2.17, 12.29, 9.54], [0.0, 0.01, 11.67], [2.17, 1.54, 11.67], [4.35, 3.08, 11.63], [2.17, 3.07, 13.82], [0.0, 4.61, 13.82], [2.17, 0.0, 13.82], [0.0, 0.0, 15.99], [2.17, 1.54, 15.99], [0.0, 3.07, 15.99], [2.17, 3.07, 18.17], [0.0, 4.61, 18.17], [2.17, 0.0, 18.17], [0.0, 0.0, 20.34], [2.17, 1.54, 20.34], [0.0, 3.07, 20.34], [2.17, 3.07, 22.52], [0.0, 4.61, 22.52], [2.17, 0.0, 22.52], [4.35, 0.02, 24.65], [2.17, 1.54, 24.67], [4.35, 3.09, 24.7], [2.17, 3.05, 26.91], [4.34, 4.65, 26.86], [2.17, 12.26, 26.78], [4.34, -0.01, 28.88], [2.16, 1.47, 28.87], [4.34, 3.15, 29.08], [4.35, 6.2, 7.44], [2.18, 7.69, 7.46], [4.35, 9.34, 7.16], [2.17, 9.21, 9.41], [0.0, 10.82, 9.47], [2.17, 6.14, 9.54], [0.0, 6.16, 11.67], [2.17, 7.69, 11.67], [4.35, 9.23, 11.63], [2.17, 9.22, 13.82], [0.0, 10.76, 13.82], [2.17, 6.15, 13.82], [0.0, 6.15, 15.99], [2.17, 7.69, 15.99], [0.0, 9.22, 15.99], [2.17, 9.22, 18.17], [0.0, 10.76, 18.17], [2.17, 6.15, 18.17], [0.0, 6.15, 20.34], [2.17, 7.69, 20.34], [0.0, 9.22, 20.34], [2.17, 9.22, 22.52], [0.0, 10.76, 22.52], [2.17, 6.15, 22.52], [-0.0, 6.15, 24.71], [2.18, 7.68, 24.72], [0.0, 9.21, 24.69], [2.18, 9.18, 26.92], [4.35, 10.78, 26.82], [2.17, 6.16, 26.91], [4.34, 6.15, 29.06], [2.22, 7.57, 29.18], [0.02, 9.35, 29.05], [4.33, 3.83, 48.74], [3.6, 5.06, 48.74], [3.61, 5.05, 45.41], [4.34, 3.82, 45.41], [4.33, 3.84, 42.07], [3.6, 5.07, 42.07], [3.6, 5.07, 38.84], [4.33, 3.84, 38.84], [4.3, 3.84, 35.54], [3.57, 5.06, 35.46], [3.65, 4.96, 31.85], [0.03, 3.8, 32.28], [4.33, 6.29, 48.74], [3.6, 7.52, 48.74], [3.61, 7.51, 45.41], [4.34, 6.28, 45.41], [4.33, 6.3, 42.07], [3.6, 7.53, 42.07], [3.6, 7.53, 38.84], [4.33, 6.3, 38.84], [4.3, 6.29, 35.42], [3.57, 7.52, 35.43], [3.65, 7.47, 31.62], [0.02, 6.18, 31.46], [2.16, 5.06, 48.74], [1.43, 6.29, 48.74], [1.43, 6.28, 45.41], [2.16, 5.05, 45.41], [2.16, 5.07, 42.07], [1.42, 6.3, 42.07], [1.43, 6.3, 38.84], [2.16, 5.07, 38.84], [2.13, 5.06, 35.46], [1.4, 6.29, 35.41], [1.5, 6.19, 31.49], [2.21, 4.98, 31.86], [4.33, 8.75, 48.74], [3.6, 9.98, 48.74], [3.61, 9.97, 45.41], [4.34, 8.74, 45.41], [4.33, 8.76, 42.07], [3.6, 9.99, 42.07], [3.6, 9.99, 38.84], [4.33, 8.76, 38.84], [4.3, 8.75, 35.51], [3.57, 9.98, 35.59], [3.65, 9.87, 32.28], [0.03, 8.64, 32.07], [2.16, 7.52, 48.74], [1.43, 8.75, 48.74], [1.43, 8.74, 45.41], [2.16, 7.51, 45.41], [2.16, 7.53, 42.07], [1.42, 8.76, 42.07], [1.43, 8.76, 38.84], [2.16, 7.53, 38.84], [2.13, 7.53, 35.44], [1.39, 8.75, 35.51], [1.47, 8.68, 31.97], [2.2, 7.48, 31.57], [4.33, 11.21, 48.74], [3.6, 0.14, 48.74], [3.61, 0.13, 45.41], [4.34, 11.2, 45.41], [4.33, 11.22, 42.07], [3.6, 0.15, 42.07], [3.6, 0.15, 38.84], [4.33, 11.22, 38.84], [4.3, 11.21, 35.65], [3.57, 0.14, 35.68], [3.65, 0.06, 32.51], [0.03, 11.11, 32.45], [2.16, 9.98, 48.74], [1.43, 11.21, 48.74], [1.43, 11.2, 45.41], [2.16, 9.97, 45.41], [2.16, 9.99, 42.07], [1.42, 11.22, 42.07], [1.43, 11.22, 38.84], [2.16, 9.99, 38.84], [2.13, 9.98, 35.59], [1.4, 11.21, 35.66], [1.48, 11.12, 32.43], [2.2, 9.88, 32.28], [4.33, 1.37, 48.74], [3.6, 2.6, 48.74], [3.61, 2.59, 45.41], [4.34, 1.36, 45.41], [4.33, 1.38, 42.07], [3.6, 2.61, 42.07], [3.6, 2.61, 38.84], [4.33, 1.38, 38.84], [4.3, 1.38, 35.67], [3.57, 2.61, 35.62], [3.66, 2.55, 32.42], [0.03, 1.31, 32.51], [2.16, 0.14, 48.74], [1.43, 1.37, 48.74], [1.43, 1.36, 45.41], [2.16, 0.13, 45.41], [2.16, 0.15, 42.07], [1.42, 1.38, 42.07], [1.43, 1.38, 38.84], [2.16, 0.15, 38.84], [2.13, 0.14, 35.68], [1.4, 1.38, 35.67], [1.48, 1.31, 32.49], [2.21, 0.06, 32.5], [2.16, 2.6, 48.74], [1.43, 3.83, 48.74], [1.43, 3.82, 45.41], [2.16, 2.59, 45.41], [2.16, 2.61, 42.07], [1.42, 3.84, 42.07], [1.43, 3.84, 38.84], [2.16, 2.61, 38.84], [2.13, 2.61, 35.62], [1.4, 3.84, 35.54], [1.48, 3.78, 32.2], [2.21, 2.55, 32.43]], "largest_force_eV_per_A": 0.054}, "notes_on_the_results": {"warnings": ["Alone, the slab of NbRuSb has states deep in its gap, as a face that isn't fully reconstructed does. Its bare levels, the dipole and the work may therefore be far from a real surface's, and so may the line-up where the crystals hardly bond."]}, "run_times": ["structure search with the learned potential PET-MAD and D3 (186 atoms): 976 s on 16 vCPUs (AMD EPYC).", "r²SCAN+rVV10 potentials and edges of a bulk crystal in our DFT code, 2 runs (3 to 4 atoms): 3 to 7 s each on 16 vCPUs (AMD EPYC, Intel Xeon).", "HSE06 band edges of a bulk crystal in our DFT code, 2 runs (3 to 4 atoms): 4 to 9 s each on 16 vCPUs (AMD EPYC).", "r²SCAN+rVV10 relaxation of a slab in our DFT code, 3 runs (66 to 186 atoms): 56 to 1,149 s each on 16 vCPUs (Intel Xeon).", "r²SCAN+rVV10 single point of a slab in our DFT code, 3 runs (66 to 186 atoms): 36 to 213 s each on 16 vCPUs (AMD EPYC, Intel Xeon)."]}